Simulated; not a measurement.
{"material": "F-43m GaP(111)B on R-3m YOF(0001)", "family": "junctions of semiconductors and insulators", "design": {"substrate": "YOF", "film": "GaP", "fit": 1}, "method": "One abrupt interface between two stoichiometric slabs in vacuum, at 0 K, with the film strained to the substrate. Indices are on the axes of each space group's standard setting. Each crystal was relaxed beforehand in r²SCAN+rVV10 in VASP. The learned potential PET-MAD ranked its faces and endings, and with D3 chose the arrangement, and but for magnetic metals and some other magnets set the film's thinning and inner displacements and each slab's far face, which DFT holds as they are. r²SCAN+rVV10 in our DFT code (PAW, 480 eV, dipole correction) relaxed up to 6 Å on each side of the interface, and the same atoms of each slab alone, for up to three pairs of endings. The values are those of the pair with the highest work of separation less the cost of its two cuts, which is the potential's less what the bare slabs gain in DFT. Band edges are those of the unstrained bulk crystals in HSE06, plus any spin–orbit shift from r²SCAN in VASP, lined up by the atoms' potentials in each slab's middle, and followed to the interface along any field there.", "check_against_measurements": {"summary": "The valence offsets were compared with published measurements on 103 pairs, whatever face was measured, and the conduction offsets on 40, many of them derived from measured gaps. They were 0.91 and 0.93 eV off (root mean square). Half of the valence offsets were within 0.38 eV, but 19 missed by over 1 eV, and the worst by 3.9 eV. Sorted afterwards, those with a face that is said to be made neutral by a partly filled plane, or with a warning of a field, did no better than predicting no change, and those with a gap of over 6 eV were about 1.2 eV off. The work and the dipole are unchecked. About a fifth of the library was added after this comparison: most of its magnets, ordered alloys and semimetals, every crystal of over 24 atoms, and those with Pr, Nd or a noble gas.", "properties": {"valence offset": {"bar": "missed, with a mean error in a change of 0.92 eV, against a bar of 0.35 and 1.76 for predicting no change", "least_change_taken_as_resolved": "0.95 eV"}, "conduction offset": {"bar": "missed, with a mean error in a change of 0.70 eV, against a bar of 0.35 and 1.42 for predicting no change", "least_change_taken_as_resolved": "0.95 eV"}}}, "warnings": ["Nothing tests how far the two crystals would react in time, or whether this interface could be grown. Other faces, endings or oxygen contents can give very different values."], "caution": "Some of these results are doubtful; see the notes after them.", "substrate": {"formula": "YOF", "space_group": "R-3m", "lattice_lengths_A": [3.786, 3.786, 18.832], "face": "(0001)", "cells_in_the_ending": 1, "outer_planes_before_relaxing": "F, Y at 1.0 Å, O at 1.6 Å", "on_the_relaxed_bare_face": "each element's outermost atom lies at a depth of 0.0 Å for F, 1.1 Å for Y and 1.6 Å for O", "hse06_gap_eV": 6.66, "r2scan_rvv10_gap_without_spin_orbit_coupling_eV": 5.47, "spin_orbit_coupling_included": true, "bare_ionisation_energy_eV": 7.53, "bare_electron_affinity_eV": 0.87}, "film": {"formula": "GaP", "space_group": "F-43m", "lattice_lengths_A": [5.434, 5.434, 5.434], "face": "(111)B", "cells_in_the_ending": 4, "outer_planes_before_relaxing": "Ga, P₄ at 2.4 Å", "on_the_relaxed_bare_face": "each element's outermost atom lies at a depth of 0.0 Å for Ga and 1.0 Å for P", "note": "The lattice lengths are the unstrained crystal's, and the bare levels the strained film's.", "hse06_gap_eV": 2.21, "r2scan_rvv10_gap_without_spin_orbit_coupling_eV": 1.79, "spin_orbit_coupling_included": true, "bare_ionisation_energy_eV": 5.11, "bare_electron_affinity_eV": 2.9}, "fit": "4 cells of GaP(111)B on 4 of YOF(0001), with [1-10] along [1-210], in 49.7 Å² and 136 atoms; the film is strained by −1.5% and −1.5% in the plane and +0.8% along its normal", "values": {"valence_offset_eV": 3.09, "conduction_offset_eV": -1.36, "work_of_separation_J_per_m2": 0.5, "shortest_distance_across_A": 1.92, "interface_dipole_eV": 0.66, "alignment": "straddling (type I), with the lower conduction edge in GaP and the higher valence edge in GaP"}, "standard_errors": {}, "definitions": {"valence_offset_eV": "The film's valence edge less the substrate's.", "conduction_offset_eV": "The film's conduction edge less the substrate's.", "work_of_separation_J_per_m2": "The energy to part the interface into two relaxed slabs, with the film still strained.", "shortest_distance_across_A": "The shortest distance between an atom of the substrate and one of the film.", "interface_dipole_eV": "How far joining raises the film's levels against the substrate's, from where a common vacuum level puts them."}, "search": ["the learned potential PET-MAD, with D3's dispersion, relaxed 32 placings of 2 pairs of endings, and has a work of separation of 0.61 J/m² for this one", "YOF ends, before relaxing and in one cell of its face, in F, Y at 1.0 Å, O at 1.6 Å", "GaP(111)B is made neutral by a partly filled outer plane, and ends, before relaxing and in 4 cells of its face, in Ga, P₄ at 2.4 Å"], "other_endings": ["in the same DFT with GaP ending in P₃, Ga₄ at 0.8 Å, which ranks 0.27 J/m² behind: valence offset +0.66 eV, conduction offset −3.79 eV, dipole −0.38 eV and work of separation 0.36 J/m², with a bare ionisation energy of 6.50 eV for GaP and P–F nearest across (its joined cell's furthest atom, of Ga, moved 0.44 Å; less sure, for states deep in a bare slab's gap)"], "bonding": "shortest distance across 1.92 Å (Ga–F, the film's atom first); contacts within 1.17 times their covalent radii and 0.7 Å of both atoms' shortest: Ga–F 2.0 per nm² at 1.92 Å", "structure": {"cell_A": [[7.572, 0.0, 0.0], [-3.786, 6.558, 0.0], [0.0, 0.0, 56.0]], "symbols": "F Y O O Y F F Y O O Y F F Y O O Y F F Y O O Y F F Y O O Y F F Y O O Y F F Y O O Y F F Y O O Y F F Y O O Y F F Y O O Y F F Y O O Y F F Y O O Y F Ga Ga Ga P P P P Ga Ga Ga Ga P P P P Ga Ga Ga Ga P P P P Ga Ga Ga Ga P P P P Ga Ga Ga Ga P P P P Ga Ga Ga Ga P P P P Ga Ga Ga Ga P P P P Ga Ga Ga Ga P P P P Ga", "substrate_atoms": 72, "positions_from_the_learned_potential_A": [[1.9, 1.1, 6.56], [0.0, 2.19, 7.62], [0.0, 0.0, 8.19], [0.0, 2.19, 9.88], [5.68, 3.28, 10.44], [1.89, 1.09, 11.5], [1.89, 3.28, 12.85], [1.89, 1.09, 13.9], [0.0, 2.19, 14.46], [1.89, 1.09, 16.17], [0.0, 2.19, 16.73], [0.0, 0.0, 17.77], [-0.01, 2.18, 19.17], [5.68, 3.27, 20.21], [1.89, 1.1, 20.75], [1.89, 3.28, 22.4], [1.89, 1.15, 22.98], [0.05, 2.21, 24.06], [0.0, 4.38, 6.56], [-1.89, 5.46, 7.62], [-1.89, 3.28, 8.19], [-1.89, 5.47, 9.88], [7.57, 0.0, 10.44], [0.0, 4.37, 11.5], [-0.0, 6.56, 12.85], [0.0, 4.37, 13.9], [-1.89, 5.46, 14.46], [-0.0, 4.37, 16.17], [-1.89, 5.46, 16.73], [-1.89, 3.28, 17.77], [-1.89, 5.47, 19.18], [7.57, 0.0, 20.21], [0.01, 4.37, 20.75], [-0.02, 6.54, 22.49], [0.05, 4.34, 22.98], [-1.89, 5.47, 24.16], [5.68, 1.1, 6.56], [3.79, 2.19, 7.62], [3.79, 0.0, 8.19], [3.79, 2.19, 9.88], [1.89, 3.28, 10.44], [5.68, 1.09, 11.5], [5.68, 3.28, 12.85], [5.68, 1.09, 13.9], [3.79, 2.19, 14.46], [5.68, 1.09, 16.17], [3.79, 2.19, 16.73], [3.79, 0.0, 17.77], [3.8, 2.18, 19.17], [1.89, 3.28, 20.14], [5.68, 1.09, 20.82], [-1.89, 3.31, 22.49], [5.68, 1.09, 23.09], [3.74, 2.21, 24.06], [3.79, 4.38, 6.56], [1.89, 5.46, 7.62], [1.89, 3.28, 8.19], [1.89, 5.47, 9.88], [3.79, 0.0, 10.44], [3.79, 4.37, 11.5], [3.79, 6.56, 12.85], [3.79, 4.37, 13.9], [1.89, 5.46, 14.46], [3.79, 4.37, 16.17], [1.89, 5.46, 16.73], [1.89, 3.28, 17.77], [1.89, 5.48, 19.17], [3.79, 0.0, 20.21], [3.78, 4.37, 20.75], [-3.76, 6.54, 22.49], [3.73, 4.34, 22.98], [1.89, 5.41, 24.06], [1.77, 5.38, 49.44], [-1.74, 5.38, 49.44], [0.01, 2.33, 49.44], [5.46, 3.13, 49.33], [2.14, 3.13, 49.33], [3.8, 0.26, 49.33], [-3.77, 6.55, 49.26], [1.92, 3.26, 46.94], [5.68, 3.26, 46.95], [-3.77, 6.55, 46.85], [3.8, 0.0, 46.94], [5.68, 1.09, 46.09], [1.92, 1.09, 46.09], [0.01, 4.36, 46.11], [3.8, 4.35, 46.09], [1.9, 1.08, 43.75], [5.69, 1.08, 43.75], [3.8, 4.36, 43.75], [0.01, 4.36, 43.75], [1.9, 5.45, 42.94], [-1.88, 5.45, 42.94], [0.01, 2.17, 42.94], [3.8, 2.17, 42.94], [-1.88, 5.45, 40.59], [1.9, 5.45, 40.59], [3.8, 2.17, 40.59], [0.01, 2.17, 40.59], [1.9, 3.27, 39.78], [-1.88, 3.27, 39.78], [-3.77, 6.55, 39.78], [0.01, 6.55, 39.78], [-1.88, 3.27, 37.43], [1.9, 3.27, 37.43], [0.01, 6.55, 37.43], [-3.77, 6.55, 37.43], [1.9, 1.08, 36.62], [5.69, 1.08, 36.62], [3.8, 4.36, 36.62], [0.01, 4.36, 36.62], [5.69, 1.08, 34.27], [1.9, 1.08, 34.27], [0.01, 4.36, 34.27], [3.8, 4.36, 34.27], [-1.88, 5.45, 33.46], [1.9, 5.45, 33.46], [3.8, 2.17, 33.46], [0.01, 2.17, 33.46], [1.9, 5.41, 31.1], [-1.88, 5.46, 31.1], [0.06, 2.21, 31.1], [3.75, 2.2, 31.1], [5.69, 3.26, 30.38], [1.9, 3.27, 30.07], [3.81, 0.0, 30.38], [7.57, 0.0, 30.38], [1.9, 3.28, 27.48], [5.69, 3.12, 28.06], [7.45, 0.08, 28.06], [3.93, 0.07, 28.06], [5.68, 1.09, 26.96], [1.9, 0.96, 27.16], [-0.11, 4.43, 27.16], [3.91, 4.44, 27.16], [-1.89, 5.47, 26.06]], "relaxed_positions_A": [[1.9, 1.1, 6.56], [0.0, 2.19, 7.62], [0.0, 0.0, 8.19], [0.0, 2.19, 9.88], [5.68, 3.28, 10.44], [1.89, 1.09, 11.5], [1.89, 3.28, 12.85], [1.89, 1.09, 13.9], [0.0, 2.19, 14.46], [1.89, 1.09, 16.17], [0.0, 2.19, 16.73], [0.0, 0.0, 17.77], [-0.01, 2.18, 19.14], [5.68, 3.27, 20.21], [1.89, 1.1, 20.74], [1.89, 3.28, 22.38], [1.89, 1.15, 22.98], [0.05, 2.21, 24.0], [0.0, 4.38, 6.56], [-1.89, 5.46, 7.62], [-1.89, 3.28, 8.19], [-1.89, 5.47, 9.88], [7.57, 0.0, 10.44], [0.0, 4.37, 11.5], [0.0, 6.56, 12.85], [0.0, 4.37, 13.9], [-1.89, 5.46, 14.46], [0.0, 4.37, 16.17], [-1.89, 5.46, 16.73], [-1.89, 3.28, 17.77], [-1.89, 5.46, 19.15], [7.57, 0.0, 20.21], [0.01, 4.37, 20.74], [-0.02, 6.55, 22.47], [0.05, 4.34, 22.98], [-1.89, 5.46, 24.06], [5.68, 1.1, 6.56], [3.79, 2.19, 7.62], [3.79, 0.0, 8.19], [3.79, 2.19, 9.88], [1.89, 3.28, 10.44], [5.68, 1.09, 11.5], [5.68, 3.28, 12.85], [5.68, 1.09, 13.9], [3.79, 2.19, 14.46], [5.68, 1.09, 16.17], [3.79, 2.19, 16.73], [3.79, 0.0, 17.77], [3.8, 2.18, 19.14], [1.89, 3.28, 20.14], [5.68, 1.09, 20.8], [-1.89, 3.3, 22.47], [5.68, 1.09, 23.1], [3.74, 2.21, 24.0], [3.79, 4.38, 6.56], [1.89, 5.46, 7.62], [1.89, 3.28, 8.19], [1.89, 5.47, 9.88], [3.79, 0.0, 10.44], [3.79, 4.37, 11.5], [3.79, 6.56, 12.85], [3.79, 4.37, 13.9], [1.89, 5.46, 14.46], [3.79, 4.37, 16.17], [1.89, 5.46, 16.73], [1.89, 3.28, 17.77], [1.89, 5.48, 19.14], [3.79, 0.0, 20.21], [3.78, 4.37, 20.74], [-3.76, 6.55, 22.47], [3.74, 4.34, 22.98], [1.89, 5.41, 24.0], [1.77, 5.39, 49.34], [-1.75, 5.38, 49.34], [0.01, 2.34, 49.34], [5.45, 3.14, 49.23], [2.13, 3.14, 49.23], [3.79, 0.27, 49.23], [-3.78, 6.56, 49.16], [1.91, 3.27, 46.84], [5.68, 3.27, 46.84], [-3.77, 6.56, 46.75], [3.8, 0.01, 46.84], [5.68, 1.1, 45.99], [1.91, 1.1, 45.99], [0.01, 4.37, 46.01], [3.79, 4.36, 45.99], [1.9, 1.09, 43.65], [5.69, 1.09, 43.65], [3.79, 4.37, 43.65], [0.01, 4.37, 43.65], [1.9, 5.46, 42.84], [-1.88, 5.46, 42.84], [0.01, 2.18, 42.84], [3.79, 2.18, 42.84], [-1.88, 5.46, 40.49], [1.9, 5.46, 40.49], [3.79, 2.18, 40.49], [0.01, 2.18, 40.49], [1.9, 3.28, 39.68], [-1.88, 3.28, 39.68], [-3.78, 6.56, 39.68], [0.01, 6.56, 39.68], [-1.88, 3.28, 37.33], [1.9, 3.28, 37.33], [0.01, 6.56, 37.33], [-3.78, 6.56, 37.33], [1.9, 1.09, 36.52], [5.69, 1.09, 36.52], [3.79, 4.37, 36.52], [0.01, 4.37, 36.52], [5.69, 1.09, 34.17], [1.9, 1.09, 34.17], [0.01, 4.37, 34.17], [3.79, 4.37, 34.17], [-1.88, 5.46, 33.36], [1.9, 5.46, 33.36], [3.79, 2.18, 33.36], [0.01, 2.18, 33.36], [1.9, 5.43, 31.0], [-1.89, 5.46, 31.01], [0.03, 2.2, 31.01], [3.77, 2.2, 31.0], [5.69, 3.26, 30.26], [1.9, 3.28, 30.03], [3.81, 0.0, 30.26], [7.57, 0.01, 30.26], [1.9, 3.28, 27.55], [5.69, 3.13, 27.94], [7.45, 0.07, 27.94], [3.92, 0.07, 27.94], [5.69, 1.09, 26.81], [1.9, 0.98, 27.03], [-0.09, 4.43, 27.03], [3.89, 4.42, 27.03], [-1.89, 5.46, 25.98]], "largest_force_eV_per_A": 0.037}, "notes_on_the_results": {"known_limit": "No atom of GaP moved so far in the joined cell, so that slab may have rearranged differently there, or not at all. Our DFT code often warns that a k-mesh, which is shifted off Γ, lacks the crystal's symmetry. For 107 bulk crystals with that warning, the HSE06 gaps were within 0.1 eV of VASP's. Its effect on the slabs is untested.", "warnings": ["Alone, the slab of GaP has states deep in its gap, as a face that isn't fully reconstructed does. Its bare levels, the dipole and the work may therefore be far from a real surface's, and so may the line-up where the crystals hardly bond.", "The joined cell has rearranged, moving an atom of Ga in GaP by 2.6 Å, and another search could end elsewhere.", "Alone, the slab of GaP has rearranged, moving an atom of Ga by 3.8 Å, much as in the joined cell. Its bare levels are that slab's, and the work is measured against it."]}, "run_times": ["structure search with the learned potential PET-MAD and D3 (136 atoms): 324 s on 16 vCPUs (AMD EPYC).", "r²SCAN+rVV10 potentials and edges of a bulk crystal in our DFT code, 2 runs (2 to 6 atoms): 3 to 11 s each on 16 vCPUs (AMD EPYC).", "HSE06 band edges of a bulk crystal in our DFT code, 2 runs (2 to 6 atoms): 8 to 9 s each on 16 vCPUs (AMD EPYC, Intel Xeon).", "r²SCAN+rVV10 relaxation of a slab in our DFT code, 5 runs (64 to 136 atoms): 42 to 1,093 s each on 16 vCPUs (AMD EPYC).", "r²SCAN+rVV10 single point of a slab in our DFT code, 5 runs (64 to 136 atoms): 22 to 399 s each on 16 vCPUs (AMD EPYC, Intel Xeon)."]}